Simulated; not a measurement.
{"film": "amorphous InGaZnO₄ (cooled at 270 K/ps)", "defect": "an added N₂ molecule", "series": "N₂ molecules in amorphous InGaZnO₄ (cooled at 270 K/ps), from site to site", "method": "Plane-wave PAW DFT in our DFT code, at the one k-point (¼, ¼, ¼) and at the film's own fixed lattice. r²SCAN found the structures, with the middle of a smooth cutoff at 330 eV in the searches and then at 540 eV. HSE06, DD-PBE0 and HISS are single points at those structures, at 510 eV. DD-PBE0 has 1/ε∞ = 0.279 of exact exchange, by the film's calculated ε∞, and HISS is a double range-separated hybrid. An even number of electrons was relaxed without spin, and then tested for a lower magnetic state in r²SCAN, but not in the hybrids. \"HSE06, relaxed\" is no single point, but has each structure converged again in HSE06. At each charge DFT relaxed starting structures about the site. Where a first round of those gave a form of the wanted sort, with an even number of electrons, a learned potential proposed more. The lowest form of that sort was taken, which needn't be the lowest in the cell. Where hops were searched, it then settled, step by step, into any lower minimum that it reaches with its charge kept, either over less than 0.2 eV or, if that minimum is no hop away, by a way no higher than its lowest hop. The film wasn't annealed about it. Only whole, neutral N₂ was searched. The first starts lay within about 3.5 Å of the chosen O, and were followed wherever they relaxed to. No dispersion correction was added, which would lower a molecule's energy in the film. Its turning and rattling are treated as harmonic vibrations, which is crude in a wide void. A hop moves the defect by over 1.5 Å, or changes which anions are bonded to each other. It keeps its charge all the way, and in r²SCAN has a barrier back of at least 0.15 eV. Ways on which the charge leaves for a band weren't aimed at, and don't count. A hop may only cross the void that it's in, and leaving that can take several times as much, so the lowest doesn't show how mobile it is. It starts beside its cell's widest void, so the barriers to leaving that are probably higher than those between narrower places. A hop's barrier is r²SCAN's highest saddle over the start, with no zero-point energy or correction for images. Where it has several, those within 0.1 eV of that one were tested too, and some lower ones, as where its prefactor is large. Its rate adds the waiting time over any of them that lengthens the wait by a quarter or more in some method. An untested one may still be the slowest. A rate is along that one way, and counts no time in any minimum but the start. A hop's end may fall further. A single hop may be undone, so these aren't the activation energies of diffusion. Climbing-image nudged elastic bands (NEBs) ran towards the likeliest neighbouring minima. A saddle was sought at each hump, and any that converged was relaxed down both sides, until saddles, or NEBs with no hump, joined the two ends, or a few rounds had run. The lowest hops found are given, with each sort of end in turn. Rates are from harmonic transition-state theory with quantum modes and no thermal expansion, times Skodje and Truhlar's tunnelling factor for a parabolic barrier. A prefactor is one saddle's rate divided by exp(−barrier/kT), so it includes the zero-point energy, which the barrier leaves out. Every method's rate has r²SCAN's prefactor, in which any other mode within 15 cm⁻¹ of zero counts as 15. The modes are the whole cell's, at the lower cutoff. Structures and charges are r²SCAN's. A way that was still unjoined after a few rounds of NEBs was dropped, unless those put it under every joined hop, in which case more were run. In, Ga and Zn count as bonded to O, F or N within 2.65, 2.35 and 2.5 Å, and to Cl within 0.35 more. Two anions are bonded within 2.1 Å, or 2.3 with Cl. A metal's count of O leaves out an added O₂. Its bond to O is broken or made if it passes that length by 0.15 Å on both sides.", "film's_making": "The film is modelled by 8 cubic, periodic and stoichiometric cells of 168 atoms, with no surface and no hydrogen of their own. A learned potential cooled each from a melt, at 270 K/ps from 1,900 to 700 K, at no pressure. r²SCAN relaxed the cells to zero pressure, though a cube keeps a shear stress of about 1 GPa, and aged them: it put a vacancy (neutral, and +2) or a proton at each O, or a hydride beside each metal atom, relaxed, undid that and relaxed again, and kept any form that was over 0.04 eV lower with no O–O or metal–metal bond. A wider search can still find lower ones. A sputtered or ALD film isn't made so, and its structure may differ.", "known_errors": "At 14 sites of seven such defects in two compositions, r²SCAN's search was repeated with about twice the starts and paths. Two, of F and Cl in an O's place, found lower starts and hadn't ended. Of the others' 14 lowest barriers, eight stayed within 0.05 eV, and six fell, by 3 to 23%, so a lower hop is often missed. Converged again in cells four times as large, in r²SCAN at the lower cutoff, 13 barriers moved by 0.06 eV (root mean square; 4% of their mean), and one of them by about 20%. Another, which moves 26 atoms, didn't converge there. At the same structures, 94 r²SCAN barriers, none of them O₂'s, differed in VASP by 0.05 eV (root mean square; 4% of their mean), and the oxide ion's by 9%. Against the RPA at the same structures, 131 barriers of F, Cl, N₂ and the oxide ion differed by 8% in r²SCAN, 4% in HSE06, 5% in DD-PBE0 and 14% in HISS (root mean squares, over their mean of 1.3 eV). These defects' prefactors weren't tested, and nor was the harmonic approximation.", "lab_check": "We know of no measured barrier or rate that is surely this defect's, so these values are unchecked.", "cell": {"atoms": "In24 Ga24 Zn24 O96", "side_Å": 12.9, "film's_density_g/cm³": 5.75}, "site": "cell 7, site 122, an O that was chosen beside its cell's widest void", "charges": [{"charge": "0", "start": {"it_is": "an N₂ molecule", "bonds": ["N–N at 1.095 Å"], "its_anions": [{"atom": "N", "its_metals_(and_how_many_O_each_has)": "none", "Bader_charge_e": -0.1}, {"atom": "N", "its_metals_(and_how_many_O_each_has)": "none", "Bader_charge_e": 0.01}]}, "search": "12 relaxations at neighbouring places, 11 NEBs and 10 saddles, some of which may be the same", "hops": [{"hop": "N₂ moves to another place", "its_move_Å": 3.3, "saddles_on_the_way": 2, "film's_change": {"furthest_move": "N by 3.74 Å", "move_over_0.5_Å": "2 N, 1 In and 4 O", "bonds_broken": "2 In–O", "bonds_made": "1 In–O and 1 Zn–O"}, "saddle": {"its_unstable_mode_moves_most": "N", "bonds": ["N–N at 1.096 Å"], "its_anions": [{"atom": "N", "its_metals_(and_how_many_O_each_has)": "none", "Bader_charge_e": 0.0}, {"atom": "N", "its_metals_(and_how_many_O_each_has)": "none", "Bader_charge_e": -0.09}], "atoms_within_3.5_Å_of_the_moving_N_xyz": "N 0.00 0.00 0.00; N -1.02 -0.37 -0.14; O -0.69 1.41 1.95; In 0.82 -1.35 -2.19; O -0.88 -0.26 -2.56; Ga -0.65 2.65 0.49; O -0.78 -1.88 1.90; O 1.22 -2.48 -0.52; Ga -0.88 -0.29 2.77; O 1.85 0.55 -2.29; O -1.58 2.37 -1.02; Ga 0.43 -2.94 1.08; O 1.12 3.18 0.35", "imaginary_wavenumber_cm⁻¹": 85}, "end": {"it_is": "an N₂ molecule", "bonds": ["N–N at 1.095 Å"], "its_anions": [{"atom": "N", "its_metals_(and_how_many_O_each_has)": "Zn at 2.20 Å (5 O)", "Bader_charge_e": -0.15}, {"atom": "N", "its_metals_(and_how_many_O_each_has)": "none", "Bader_charge_e": 0.07}]}, "end_over_the_start_eV": {"r²SCAN": 0.59, "HSE06": 0.58, "DD-PBE0": 0.56, "HISS": 0.51, "HSE06, relaxed": 0.57}, "barrier_eV": {"r²SCAN": 1.06, "HSE06": 1.05, "DD-PBE0": 1.03, "HISS": 1.0, "HSE06, relaxed": 1.04}, "barrier's_range_across_methods": {"eV": 0.06, "percent_of_their_mean": 6}, "repeats": [{"method": "r²SCAN in VASP 6.6.1, with its usual PAW potentials (In_d, Ga_d, Zn, O and N), at 600 eV and at the same k-point and structures. Where a filled level lies within 0.5 eV of the conduction edge, the lower of a singlet and a triplet is taken. A charged cell's PBEsol start warns of BRMIX, as it begins from neutral atoms.", "barrier_eV": 1.08}], "zero-point_change_eV": 0.02, "rates": {"100 °C": {"prefactor_THz": 1.4, "log10_of_the_rate_per_second": {"r²SCAN": -2.2, "HSE06": -2.0, "DD-PBE0": -1.8, "HISS": -1.4, "HSE06, relaxed": -1.9}, "range_in_decades": 0.9}, "250 °C": {"prefactor_THz": 1.5, "log10_of_the_rate_per_second": {"r²SCAN": 1.9, "HSE06": 2.1, "DD-PBE0": 2.2, "HISS": 2.6, "HSE06, relaxed": 2.1}, "range_in_decades": 0.6}, "400 °C": {"prefactor_THz": 1.6, "log10_of_the_rate_per_second": {"r²SCAN": 4.2, "HSE06": 4.4, "DD-PBE0": 4.5, "HISS": 4.7, "HSE06, relaxed": 4.4}, "range_in_decades": 0.5}}}], "barriers_of_the_other_hops_that_were_found,_in_r²SCAN_at_the_lower_cutoff_eV": [1.6, 1.77]}], "note_on_the_runs": "A run of rough relaxations has up to four, with the time of all and the steps of the longest.", "run_times": ["rough r²SCAN relaxations of a search, in our DFT code, 3 runs (170 atoms): 796 to 1,723 s each on 4 vCPUs (Intel Xeon).", "rough r²SCAN bands, with their saddles and descents, in our DFT code, 11 runs (170 atoms): 490 to 3,229 s each on 4 vCPUs (AMD EPYC, Intel Xeon).", "r²SCAN saddle search and single point, in our DFT code (170 atoms): 475 s on 8 vCPUs (Intel Xeon).", "single points in HSE06, DD-PBE0, HISS, with the search for lower states, in our DFT code, 2 runs (170 atoms): 45 to 58 s each on one H100.", "HSE06 saddle search and single point, in our DFT code (170 atoms): 31 s on one H100.", "r²SCAN relaxation and single point, in our DFT code (170 atoms): 290 s on 8 vCPUs (Intel Xeon).", "HSE06 relaxation and single point, in our DFT code (170 atoms): 27 s on one H100.", "the whole cell's rough r²SCAN force constants, by finite differences, in our DFT code, 2 runs (170 atoms): 215 to 268 s each on one H100."]}